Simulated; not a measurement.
{"series": "Adsorption of H2S on monoclinic HfO₂(001)", "what_changes": "how the surface is ended", "about": "These values are gathered from the members' own records, and the series may have further members that aren't given here. A pair of members is compared in the methods that have both. The methods disagree on it if two put it in opposite orders, each by more than any stated margin, and it's otherwise too close to tell if one is within that margin. Signs are counted likewise. A percentage is null where the mean size is within the margin. Agreement between methods doesn't show that they're right.", "quantities": [{"quantity": "adsorption energy, in eV", "methods_and_checks": ["Plane-wave PAW DFT, with one adsorbate in a periodic slab's cell. A learned potential proposed the poses, r²SCAN+rVV10 relaxed the best, and the other functionals took its lowest structure, which they relaxed again on metals and left as it was elsewhere, so another form may be lower in them. Each value is for the lowest structure found in which the adsorbate stays whole, counted from the clean slab and the free adsorbate, and is negative for binding. A member that reacted in every start, or in effect in its lowest structure, is missing. Reactions weren't searched for and no barrier was calculated, so a member with no remark on a lower product may be only metastable too. Members can also differ in their cell, as each one's coverage shows, and unlike surfaces in their slab's thickness and in how fully they're ended."], "members": [{"member": "bare monoclinic HfO₂(001)", "note": "0.9 per nm²; S bonded to the surface's Hf at 2.75 Å, hydrogen-bonded; counted from a metastable form of the clean slab; the search also met a lower product of a reaction, at -2.41 eV in r²SCAN+rVV10; its class is unchecked against measurements", "r²SCAN+rVV10": -1.07, "rev-vdW-DF2": -0.92, "RPBE-D3": -0.79, "HSE06-D3": -1.1, "ωB97M-V": -1.0}, {"member": "fluorinated monoclinic HfO₂(001), with 7.6 bridging F per nm²", "note": "0.9 per nm²; S bonded to the surface's Hf at 2.79 Å, hydrogen-bonded; counted from a metastable form of the clean slab; its class is unchecked against measurements", "r²SCAN+rVV10": -0.93, "rev-vdW-DF2": -0.82, "RPBE-D3": -0.74, "HSE06-D3": -0.95, "ωB97M-V": -0.9}, {"member": "aminated monoclinic HfO₂(001), with 3.8 bridging NH₂ and 3.8 bridging OH per nm²", "note": "0.9 per nm²; S bonded to the surface's Hf at 3.07 Å, hydrogen-bonded; counted from a metastable form of the clean slab; its class is unchecked against measurements", "r²SCAN+rVV10": -0.53, "rev-vdW-DF2": -0.42, "RPBE-D3": -0.39, "HSE06-D3": -0.57, "ωB97M-V": -0.5}, {"member": "hydroxylated monoclinic HfO₂(001), with 7.6 bridging OH per nm²", "note": "0.9 per nm²; S bonded to the surface's Hf at 2.87 Å, hydrogen-bonded; its class is unchecked against measurements", "r²SCAN+rVV10": -0.67, "rev-vdW-DF2": -0.55, "RPBE-D3": -0.5, "HSE06-D3": -0.69, "ωB97M-V": -0.62}], "agreement": {"margin": 0.05, "all methods": {"on_each_member's_sign": {"agree": 4, "disagree": 0}, "on_each_pair's_order": {"agree": 5, "disagree": 0, "too_close_to_tell": 1}}, "rev-vdW-DF2 against r²SCAN+rVV10": {"on_each_member's_sign": {"agree": 4, "disagree": 0}, "on_each_pair's_order": {"agree": 6, "disagree": 0}, "mean_difference": 0.123, "mean_absolute_difference_as_percent_of_the_mean_size": 15.3, "mean_absolute_difference_in_changes_between_members_as_percent_of_their_mean_size": 6.9}, "RPBE-D3 against r²SCAN+rVV10": {"on_each_member's_sign": {"agree": 4, "disagree": 0}, "on_each_pair's_order": {"agree": 5, "disagree": 0, "too_close_to_tell": 1}, "mean_difference": 0.195, "mean_absolute_difference_as_percent_of_the_mean_size": 24.4, "mean_absolute_difference_in_changes_between_members_as_percent_of_their_mean_size": 23.4}, "HSE06-D3 against r²SCAN+rVV10": {"on_each_member's_sign": {"agree": 4, "disagree": 0}, "on_each_pair's_order": {"agree": 6, "disagree": 0}, "mean_difference": -0.0275, "mean_absolute_difference_as_percent_of_the_mean_size": 3.4, "mean_absolute_difference_in_changes_between_members_as_percent_of_their_mean_size": 3.7}, "ωB97M-V against r²SCAN+rVV10": {"on_each_member's_sign": {"agree": 4, "disagree": 0}, "on_each_pair's_order": {"agree": 6, "disagree": 0}, "mean_difference": 0.045, "mean_absolute_difference_as_percent_of_the_mean_size": 5.6, "mean_absolute_difference_in_changes_between_members_as_percent_of_their_mean_size": 7.4}}}]}